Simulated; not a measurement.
{"material": "Pnma ZrPtGe(001) on Pmn2₁ Cu₂CdSiSe₄(010)", "family": "metals on semiconductors and insulators", "design": {"substrate": "Cu2CdSiSe4", "film": "ZrPtGe", "fit": 1}, "method": "One abrupt interface between two stoichiometric slabs in vacuum, at 0 K, with the film strained to the substrate. Indices are on the axes of each space group's standard setting. Each crystal was relaxed beforehand in r²SCAN+rVV10 in VASP. The learned potential PET-MAD ranked its faces and endings, and with D3 chose the arrangement, and but for magnetic metals and some other magnets set the film's thinning and inner displacements and each slab's far face, which DFT holds as they are. r²SCAN+rVV10 in our DFT code (PAW, 480 eV, dipole correction) relaxed up to 6 Å on each side of the interface, and the same atoms of each slab alone, for up to three pairs of endings. The values are those of the pair with the highest work of separation less the cost of its two cuts, which is the potential's less what the bare slabs gain in DFT. Band edges are those of the unstrained bulk crystals in HSE06, plus any spin–orbit shift from r²SCAN in VASP, lined up by the atoms' potentials in each slab's middle, and followed to the interface along any field there.", "check_against_measurements": {"summary": "The barriers were compared with published measurements on 249 pairs, whatever face was measured and with a pair's two barriers related by its measured gap, and were 0.45 eV off for electrons and 0.53 for holes (root mean square), with the largest misses on wide gaps. Their differences between two substrates under one metal beat predicting none, though for electrons only narrowly without the gaps of over 5 eV, but those between two metals on one substrate didn't: they were 0.44 eV off against 0.38, though 70% of those measured at 0.2 eV or more had the right sign. The works were compared with those of 62 pairs, mostly from liquid drops on ceramics or glass and then raised by 28% (the median by which the solid metals' calculated surface energies exceed their liquids' measured surface tensions), and were 0.76 J/m² too high on average, most of all on nitrides, SiC and diamond, and their differences were worse than predicting none (1.04 against 0.54 J/m²). The dipole is unchecked. Where two metals' barriers were calculated to differ by 0.65 eV or more, the measured difference was typically a third of that, so a ranking of metals is the calculation's, and may not hold in real contacts. The 25 electron barriers that were calculated at 0.6 eV or less, with 1.5 eV or more for holes, were 0.5 eV too low on average. About a fifth of the library was added after this comparison: most of its magnets, ordered alloys and semimetals, every crystal of over 24 atoms, and those with Pr, Nd or a noble gas. Eleven electron barriers with those metals, seven of them Cr's, were then 0.77 eV off, or 0.43 without Cr on BN, which was 2.2 eV too low. Three more were stopped unfinished.", "properties": {"electron barrier": {"bar": "missed, with an error in a change of substrate of 0.63 eV, against a bar of 0.40 and 1.31 for predicting no change", "least_change_taken_as_resolved": "0.65 eV"}, "hole barrier": {"bar": "missed, with an error in a change of substrate of 0.80 eV, against a bar of 0.40 and 1.71 for predicting no change", "least_change_taken_as_resolved": "0.8 eV"}}, "failed": {"a barrier's change between two metals on one substrate": "an error of 0.44 eV, against a bar of 0.40 and 0.38 for predicting no change", "work of separation": "an error in a change of 1.04 J/m², against a bar of 0.45 and 0.54 for predicting no change"}}, "known_limit": "Against measurements of liquid metals on crystals with a gap, this method's works of separation did worse than predicting no change. They are those of ideal, clean faces, and can be many times the measured ones, above all on diamond, SiC and nitrides.", "warnings": ["Nothing tests how far the two crystals would react in time, or whether this interface could be grown. Other faces, endings or oxygen contents can give very different values."], "substrate": {"formula": "Cu2CdSiSe4", "space_group": "Pmn2_1", "lattice_lengths_A": [7.989, 6.775, 6.556], "face": "(010)", "cells_in_the_ending": 1, "outer_planes_before_relaxing": "Cu₂Se₂, SiSe at 1.0 Å, CdSe at 1.3 Å", "on_the_relaxed_bare_face": "each element's outermost atom lies at a depth of 0.0 Å for Se, 0.8 Å for Cu, 1.2 Å for Si and 1.3 Å for Cd", "hse06_gap_eV": 1.57, "r2scan_rvv10_gap_without_spin_orbit_coupling_eV": 0.8, "spin_orbit_coupling_included": true, "bare_ionisation_energy_eV": 5.58, "bare_electron_affinity_eV": 4.01}, "film": {"formula": "ZrPtGe", "space_group": "Pnma", "lattice_lengths_A": [6.677, 3.977, 7.685], "face": "(001)", "cells_in_the_ending": 1, "outer_planes_before_relaxing": "Pt, Ge at 0.4 Å, Zr at 0.9 Å, Zr at 1.9 Å", "on_the_relaxed_bare_face": "each element's outermost atom lies at a depth of 0.0 Å for Pt, 0.0 Å for Ge and 0.7 Å for Zr", "note": "The lattice lengths are the unstrained crystal's, and the bare levels the strained film's.", "bare_work_function_eV": 4.53}, "fit": "2 cells of ZrPtGe(001) on 1 of Cu₂CdSiSe₄(010), with [100] along [001], in 52.4 Å² and 100 atoms; the film is strained by +0.4% and −1.8% in the plane and +0.7% along its normal", "values": {"electron_barrier_eV": 0.57, "hole_barrier_eV": 1.0, "work_of_separation_J_per_m2": 1.46, "shortest_distance_across_A": 2.46, "interface_dipole_eV": -0.05}, "standard_errors": {}, "definitions": {"electron_barrier_eV": "The substrate's conduction edge less the Fermi level.", "hole_barrier_eV": "The Fermi level less the substrate's valence edge.", "work_of_separation_J_per_m2": "The energy to part the interface into two relaxed slabs, with the film still strained.", "shortest_distance_across_A": "The shortest distance between an atom of the substrate and one of the film.", "interface_dipole_eV": "How far joining raises the film's levels against the substrate's, from where a common vacuum level puts them."}, "search": ["the learned potential PET-MAD, with D3's dispersion, relaxed 48 placings of 3 pairs of endings, and has a work of separation of 1.61 J/m² for this one", "Cu₂CdSiSe₄ ends, before relaxing and in one cell of its face, in Cu₂Se₂, SiSe at 1.0 Å, CdSe at 1.3 Å", "ZrPtGe ends, before relaxing and in one cell of its face, in Pt, Ge at 0.4 Å, Zr at 0.9 Å, Zr at 1.9 Å"], "other_endings": ["in the same DFT with ZrPtGe ending in Ge, Zr at 0.5 Å, Zr at 1.5 Å, Ge at 2.0 Å, which ranks 0.11 J/m² behind: electron barrier 0.37 eV, hole barrier 1.20 eV, dipole −0.40 eV and work of separation 1.39 J/m², with a bare work function of 3.98 eV for ZrPtGe and Ge–Cu nearest across (its joined cell's furthest atom, of Cu, moved 0.62 Å)", "in the same DFT with ZrPtGe ending in Pt, Pt at 1.0 Å, Ge at 1.4 Å, Zr at 1.9 Å, which ranks 0.37 J/m² behind: electron barrier 0.84 eV, hole barrier 0.74 eV, dipole −0.11 eV and work of separation 1.14 J/m², with a bare work function of 4.74 eV for ZrPtGe and Pt–Cu nearest across (its joined cell's furthest atom, of Cu, moved 0.58 Å)"], "bonding": "shortest distance across 2.46 Å (Ge–Cu, the film's atom first); contacts within 1.17 times their covalent radii and 0.7 Å of both atoms' shortest: Ge–Cu 7.6 per nm² at 2.46–2.48 Å, Pt–Se 5.7 per nm² at 2.73–2.99 Å, Zr–Se 3.8 per nm² at 2.76–2.77 Å, Pt–Cu 7.6 per nm² at 2.77–2.82 Å, Zr–Cu 7.6 per nm² at 2.85–3.16 Å", "structure": {"cell_A": [[6.556, 0.0, 0.0], [0.0, 7.989, 0.0], [0.0, 0.0, 50.4]], "symbols": "Se Se Cu Cu Se Si Cd Se Se Cd Si Se Cu Cu Se Se Se Se Cu Cu Se Si Cd Se Se Cd Si Se Cu Cu Se Se Se Se Cu Cu Se Si Cd Se Se Cd Si Se Cu Cu Se Se Se Se Cu Cu Se Si Cd Se Se Cd Si Se Cu Cu Se Se Pt Ge Zr Zr Ge Pt Pt Ge Zr Zr Ge Pt Pt Ge Zr Zr Ge Pt Pt Ge Zr Zr Ge Pt Pt Ge Zr Zr Ge Pt Pt Ge Zr Zr Ge Pt", "substrate_atoms": 64, "positions_from_the_learned_potential_A": [[5.72, 2.19, 6.72], [5.72, 5.81, 6.72], [3.56, 2.04, 7.55], [3.55, 5.95, 7.56], [2.25, 3.99, 7.54], [6.5, 4.0, 7.87], [6.41, 0.01, 8.06], [2.56, 7.99, 8.15], [5.91, 4.0, 10.11], [3.24, 3.99, 10.05], [3.23, 0.0, 10.34], [5.52, 0.0, 10.54], [0.0, 2.01, 11.29], [0.0, 5.98, 11.29], [2.39, 1.82, 11.42], [2.39, 6.17, 11.42], [5.67, 2.17, 13.54], [5.67, 5.81, 13.54], [3.28, 1.99, 13.67], [3.28, 6.0, 13.67], [2.24, 3.99, 14.46], [6.5, 3.99, 14.66], [6.53, 0.0, 14.84], [2.63, 0.0, 14.86], [5.9, 3.99, 16.88], [3.25, 3.99, 16.9], [3.23, 0.0, 17.07], [5.52, 0.0, 17.27], [0.0, 2.01, 18.06], [0.0, 5.98, 18.06], [2.39, 1.82, 18.19], [2.39, 6.17, 18.19], [5.67, 2.17, 20.32], [5.67, 5.81, 20.32], [3.28, 1.99, 20.45], [3.28, 6.0, 20.45], [2.24, 3.99, 21.24], [6.5, 3.99, 21.44], [6.53, 0.0, 21.61], [2.63, 0.0, 21.63], [5.9, 3.99, 23.65], [3.25, 3.99, 23.68], [3.23, 0.0, 23.85], [5.52, 0.0, 24.05], [0.0, 2.01, 24.84], [0.0, 5.98, 24.84], [2.39, 1.82, 24.97], [2.39, 6.17, 24.97], [5.67, 2.17, 27.09], [5.67, 5.81, 27.09], [3.28, 1.99, 27.22], [3.28, 5.97, 27.21], [2.22, 3.99, 28.04], [6.48, 4.0, 28.24], [0.03, 0.0, 28.28], [2.66, 7.97, 28.39], [5.91, 3.95, 30.46], [3.28, 3.89, 30.44], [3.31, 7.93, 30.58], [5.59, 7.93, 30.7], [6.06, 1.81, 32.39], [6.05, 5.87, 32.36], [2.3, 1.73, 31.77], [2.33, 6.12, 31.74], [4.54, 3.84, 43.68], [1.97, 3.84, 43.68], [0.17, 5.84, 43.01], [3.35, 5.84, 42.11], [5.34, 3.84, 41.4], [1.32, 3.84, 41.09], [5.95, 5.84, 40.06], [1.94, 5.84, 39.65], [3.78, 3.84, 39.15], [0.51, 3.84, 38.11], [5.21, 5.82, 37.64], [2.66, 5.85, 37.22], [4.62, 3.84, 36.14], [2.08, 3.85, 35.84], [0.12, 5.83, 35.26], [3.46, 5.85, 34.23], [5.23, 3.85, 33.6], [1.18, 3.84, 33.56], [4.54, 7.84, 43.68], [1.97, 7.84, 43.68], [0.17, 1.85, 43.01], [3.35, 1.85, 42.11], [5.34, 7.84, 41.4], [1.32, 7.84, 41.09], [5.95, 1.85, 40.06], [1.94, 1.84, 39.65], [3.78, 7.84, 39.15], [0.51, 7.84, 38.12], [5.21, 1.86, 37.64], [2.67, 1.85, 37.22], [4.59, 7.83, 36.22], [2.06, 7.84, 35.82], [0.13, 1.84, 35.26], [3.46, 1.85, 34.24], [5.24, 7.84, 33.75], [1.19, 7.81, 33.52]], "relaxed_positions_A": [[5.72, 2.19, 6.72], [5.72, 5.81, 6.72], [3.56, 2.04, 7.55], [3.55, 5.95, 7.56], [2.25, 3.99, 7.54], [6.5, 4.0, 7.87], [6.41, 0.01, 8.06], [2.56, 7.99, 8.15], [5.91, 4.0, 10.11], [3.24, 3.99, 10.05], [3.23, 0.0, 10.34], [5.52, 0.0, 10.54], [0.0, 2.01, 11.29], [0.0, 5.98, 11.29], [2.39, 1.82, 11.42], [2.39, 6.17, 11.42], [5.67, 2.17, 13.54], [5.67, 5.81, 13.54], [3.28, 1.99, 13.67], [3.28, 6.0, 13.67], [2.24, 3.99, 14.46], [6.5, 3.99, 14.66], [6.53, 0.0, 14.84], [2.63, 0.0, 14.86], [5.9, 3.99, 16.88], [3.25, 3.99, 16.9], [3.23, 0.0, 17.07], [5.52, 0.0, 17.27], [0.0, 2.01, 18.06], [0.0, 5.98, 18.06], [2.39, 1.82, 18.19], [2.39, 6.17, 18.19], [5.67, 2.17, 20.32], [5.67, 5.81, 20.32], [3.28, 1.99, 20.45], [3.28, 6.0, 20.45], [2.24, 3.99, 21.24], [6.5, 3.99, 21.44], [6.53, 0.0, 21.61], [2.63, 0.0, 21.63], [5.9, 3.99, 23.65], [3.25, 3.99, 23.68], [3.23, 0.0, 23.85], [5.52, 0.0, 24.05], [0.0, 2.01, 24.84], [0.0, 5.98, 24.84], [2.39, 1.82, 24.97], [2.39, 6.17, 24.97], [5.67, 2.17, 27.09], [5.67, 5.81, 27.09], [3.28, 1.99, 27.22], [3.28, 5.97, 27.21], [2.23, 3.99, 28.04], [6.48, 4.0, 28.25], [-0.03, 0.0, 28.33], [2.61, 7.97, 28.38], [5.94, 3.98, 30.46], [3.32, 3.88, 30.44], [3.27, 7.93, 30.56], [5.52, 7.98, 30.75], [6.11, 1.79, 32.58], [6.12, 5.87, 32.55], [2.3, 1.72, 31.77], [2.33, 6.1, 31.74], [4.56, 3.83, 43.74], [1.99, 3.83, 43.74], [0.19, 5.83, 43.06], [3.37, 5.83, 42.17], [5.36, 3.83, 41.46], [1.34, 3.83, 41.15], [5.97, 5.83, 40.12], [1.96, 5.83, 39.71], [3.8, 3.84, 39.21], [0.54, 3.83, 38.16], [5.21, 5.82, 37.7], [2.67, 5.83, 37.25], [4.63, 3.83, 36.18], [2.09, 3.84, 35.87], [0.14, 5.83, 35.36], [3.45, 5.84, 34.25], [5.24, 3.84, 33.66], [1.21, 3.83, 33.59], [4.56, 7.83, 43.74], [1.99, 7.83, 43.74], [0.19, 1.84, 43.06], [3.37, 1.84, 42.17], [5.36, 7.83, 41.46], [1.34, 7.83, 41.15], [5.97, 1.84, 40.12], [1.96, 1.84, 39.71], [3.8, 7.83, 39.21], [0.54, 7.83, 38.17], [5.22, 1.85, 37.7], [2.67, 1.84, 37.26], [4.6, 7.83, 36.27], [2.07, 7.83, 35.88], [0.14, 1.83, 35.37], [3.46, 1.84, 34.27], [5.26, 7.83, 33.81], [1.26, 7.81, 33.58]], "largest_force_eV_per_A": 0.04}, "run_times": ["structure search with the learned potential PET-MAD and D3 (100 atoms): 245 s on 16 vCPUs (AMD EPYC).", "r²SCAN+rVV10 potentials and edges of a bulk crystal in our DFT code (16 atoms): 9 s on 16 vCPUs (AMD EPYC).", "HSE06 band edges of a bulk crystal in our DFT code (16 atoms): 16 s on 16 vCPUs (AMD EPYC).", "r²SCAN+rVV10 relaxation of a slab in our DFT code, 7 runs (36 to 100 atoms): 79 to 1,119 s each on 16 vCPUs (Intel Xeon).", "r²SCAN+rVV10 single point of a slab in our DFT code, 7 runs (36 to 100 atoms): 43 to 608 s each on 16 vCPUs (AMD EPYC, Intel Xeon)."]}